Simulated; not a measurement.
{"material": "amorphous Al₆₉Si₁₈Sc₁₃ oxide", "family": "silicate, aluminate and oxynitride glasses", "design": {"Al": 69, "Mg": 0, "Sr": 0, "La": 0, "Y": 0, "Sc": 13, "Ta": 0, "Ti": 0, "nitrogen": 0}, "nominal_atomic_percent": {"Al": 26.64, "Si": 6.95, "Sc": 5.02, "O": 61.39}, "method": "One small cell of this glass, which a learned potential quenched from the melt. r²SCAN in the DFT code relaxed the atoms without spin, in a cell whose volume the potential had set, and HSE06 was run on the result. A gap lies between a cell's highest filled and lowest empty levels at Γ, so tail and defect states count. The formation energy is from the elements' crystals and O₂ and N₂ molecules, with no correction. The quench is many orders of magnitude faster than any real melt's, and the glass has no hydrogen or pores, so a deposited film may be denser or lighter. This composition may crystallise or unmix when it is really melted.", "check_against_measurements": "None of these values has been checked against measurements.", "atoms_in_the_cell": {"Al": 22, "O": 51, "Sc": 4, "Si": 6}, "shows_crystalline_order": false, "formation_energy_ev_per_atom": -3.142, "r2scan_gap_ev": 3.859, "hse06_gap_ev": 5.051, "relaxation": {"converged": true, "steps": 6, "energy_change_ev": -0.077, "largest_force_left_ev_per_angstrom": 0.047}, "structure_from_the_learned_potential": {"cubic_cell_side_angstrom": 10.028, "positions_angstrom": {"Al": [[5.612, 7.672, 2.322], [7.748, 9.157, 3.095], [5.734, 4.313, 2.91], [8.608, 5.51, 7.177], [2.137, 8.311, 4.358], [3.053, 0.645, 5.985], [4.761, 3.885, 8.678], [6.276, 7.772, 8.058], [6.438, 5.747, 0.302], [6.065, 1.087, 6.038], [3.941, 2.117, 1.036], [0.822, 3.183, 2.032], [7.823, 9.784, 0.607], [9.617, 5.886, 1.284], [7.543, 0.555, 8.154], [9.365, 7.765, 8.758], [9.767, 7.118, 4.276], [3.591, 6.669, 9.037], [4.7, 0.743, 8.683], [0.54, 8.687, 1.613], [2.0, 3.85, 9.807], [5.212, 8.474, 5.157]], "O": [[1.196, 7.217, 5.434], [1.874, 9.744, 1.367], [2.494, 4.867, 5.35], [1.73, 9.816, 5.156], [3.391, 0.373, 7.629], [4.869, 3.106, 2.071], [5.401, 4.967, 4.553], [9.205, 2.526, 1.806], [2.617, 2.241, 5.472], [0.318, 3.516, 6.123], [5.52, 7.424, 6.523], [7.399, 3.591, 3.154], [4.727, 0.12, 5.373], [7.485, 0.053, 6.323], [7.839, 6.874, 8.105], [6.194, 4.159, 9.616], [4.057, 8.378, 2.167], [9.361, 5.863, 3.031], [9.257, 1.444, 7.457], [0.927, 3.565, 3.718], [5.92, 2.54, 5.161], [4.23, 0.393, 0.513], [7.54, 1.357, 9.877], [7.177, 0.82, 2.786], [5.751, 5.904, 1.958], [8.466, 9.244, 9.078], [9.037, 6.037, 5.509], [5.388, 6.712, 9.233], [3.349, 4.92, 9.331], [8.953, 1.854, 4.417], [2.778, 6.844, 7.454], [8.12, 5.36, 0.583], [0.224, 6.145, 7.878], [6.04, 1.672, 7.716], [8.921, 8.709, 4.379], [9.092, 9.559, 1.844], [0.439, 8.551, 7.53], [0.765, 4.605, 0.896], [10.02, 7.41, 0.432], [4.121, 2.433, 9.317], [4.974, 4.426, 7.014], [8.843, 3.942, 8.251], [6.329, 8.261, 3.839], [6.906, 8.475, 1.432], [5.981, 9.409, 8.607], [7.502, 4.365, 6.155], [2.263, 2.684, 1.166], [1.05, 7.824, 3.069], [3.723, 7.664, 4.664], [1.224, 2.988, 8.548], [3.024, 8.017, 9.869]], "Sc": [[7.995, 3.311, 10.021], [3.967, 5.998, 5.839], [9.47, 0.212, 5.666], [8.948, 4.332, 4.484]], "Si": [[5.992, 4.002, 5.778], [8.132, 2.078, 3.031], [1.208, 7.192, 7.064], [9.961, 2.904, 7.623], [3.294, 9.12, 0.963], [1.723, 3.503, 5.172]]}}, "structure_relaxed_by_dft": {"cubic_cell_side_angstrom": 10.028, "positions_angstrom": {"Al": [[5.613, 7.672, 2.327], [7.745, 9.158, 3.088], [5.72, 4.299, 2.921], [8.624, 5.524, 7.181], [2.155, 8.3, 4.328], [3.042, 0.621, 6.003], [4.767, 3.852, 8.662], [6.275, 7.769, 8.06], [6.429, 5.731, 0.302], [6.057, 1.1, 6.031], [3.941, 2.102, 1.032], [0.817, 3.173, 2.041], [7.826, 9.783, 0.589], [9.617, 5.883, 1.28], [7.528, 0.567, 8.153], [9.386, 7.79, 8.744], [9.781, 7.128, 4.274], [3.585, 6.66, 9.041], [4.683, 0.723, 8.671], [0.54, 8.699, 1.608], [2.009, 3.819, 9.809], [5.221, 8.476, 5.163]], "O": [[1.21, 7.212, 5.427], [1.883, 9.748, 1.377], [2.524, 4.854, 5.321], [1.756, 9.803, 5.119], [3.371, 0.319, 7.644], [4.847, 3.1, 2.08], [5.4, 4.973, 4.561], [9.19, 2.521, 1.82], [2.599, 2.241, 5.54], [0.322, 3.559, 6.128], [5.516, 7.426, 6.53], [7.394, 3.594, 3.169], [4.734, 0.118, 5.381], [7.479, 0.063, 6.326], [7.856, 6.892, 8.117], [6.201, 4.145, 9.605], [4.055, 8.375, 2.169], [9.342, 5.873, 3.031], [9.261, 1.471, 7.436], [0.937, 3.564, 3.726], [5.913, 2.554, 5.154], [4.24, 0.377, 0.516], [7.536, 1.368, 9.879], [7.16, 0.822, 2.805], [5.749, 5.895, 1.959], [8.498, 9.274, 9.07], [9.036, 6.05, 5.506], [5.386, 6.713, 9.239], [3.355, 4.908, 9.335], [8.948, 1.858, 4.428], [2.787, 6.848, 7.446], [8.11, 5.344, 0.601], [0.235, 6.172, 7.866], [6.012, 1.672, 7.71], [8.934, 8.728, 4.379], [9.089, 9.57, 1.841], [0.461, 8.57, 7.518], [0.749, 4.582, 0.888], [10.015, 7.411, 0.434], [4.09, 2.421, 9.311], [4.958, 4.42, 7.004], [8.86, 3.951, 8.261], [6.338, 8.245, 3.842], [6.906, 8.481, 1.43], [6.008, 9.415, 8.609], [7.501, 4.383, 6.174], [2.254, 2.658, 1.172], [1.04, 7.82, 3.056], [3.739, 7.646, 4.659], [1.237, 2.973, 8.537], [3.004, 8.01, 9.865]], "Sc": [[8.002, 3.311, 10.013], [3.948, 6.008, 5.83], [9.451, 0.225, 5.667], [8.943, 4.358, 4.488]], "Si": [[5.988, 4.008, 5.78], [8.118, 2.079, 3.052], [1.221, 7.212, 7.054], [9.973, 2.913, 7.616], [3.297, 9.116, 0.958], [1.729, 3.498, 5.177]]}}, "run_times": ["a learned potential's quench at 7 K/ps in LAMMPS, 4 melts to a run, 4 runs (396 to 399 atoms): 4,902 to 4,999 s each on 4 vCPUs (AMD EPYC).", "a learned potential's quench of 6 small cells in LAMMPS (83 atoms): 186 s on 4 vCPUs (AMD EPYC).", "r²SCAN relaxation, 6 runs (80 to 83 atoms): 28 to 82 s each on 16 vCPUs (Intel Xeon).", "r²SCAN single point, 6 runs (80 to 83 atoms): 7 to 19 s each on 16 vCPUs (Intel Xeon).", "HSE06 single point, 6 runs (80 to 83 atoms): 24 to 33 s each on 16 vCPUs (Intel Xeon)."]}